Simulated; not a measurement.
{"material": "amorphous Si₇₅Y₂₅ oxynitride with 15% N", "family": "silicate, aluminate and oxynitride glasses", "design": {"Al": 0, "Mg": 0, "Sr": 0, "La": 0, "Y": 25, "Sc": 0, "Ta": 0, "Ti": 0, "nitrogen": 15}, "nominal_atomic_percent": {"Si": 27.33, "Y": 9.11, "O": 54.02, "N": 9.53}, "method": "One small cell of this glass, which a learned potential quenched from the melt. r²SCAN in the DFT code relaxed the atoms without spin, in a cell whose volume the potential had set, and HSE06 was run on the result. A gap lies between a cell's highest filled and lowest empty levels at Γ, so tail and defect states count. The formation energy is from the elements' crystals and O₂ and N₂ molecules, with no correction. The quench is many orders of magnitude faster than any real melt's, and the glass has no hydrogen or pores, so a deposited film may be denser or lighter. This composition may crystallise, unmix or lose nitrogen when it is really melted.", "check_against_measurements": "None of these values has been checked against measurements.", "atoms_in_the_cell": {"N": 7, "O": 42, "Si": 21, "Y": 7}, "shows_crystalline_order": false, "formation_energy_ev_per_atom": -2.833, "r2scan_gap_ev": 3.778, "hse06_gap_ev": 4.703, "relaxation": {"converged": true, "steps": 9, "energy_change_ev": -0.114, "largest_force_left_ev_per_angstrom": 0.047}, "structure_from_the_learned_potential": {"cubic_cell_side_angstrom": 10.163, "positions_angstrom": {"N": [[1.213, 6.871, 0.828], [2.816, 0.56, 8.374], [9.098, 1.415, 1.702], [1.911, 6.637, 8.447], [8.656, 3.063, 9.608], [5.88, 4.343, 9.47], [9.941, 3.071, 3.821]], "O": [[4.022, 8.542, 7.14], [6.603, 0.956, 0.581], [6.365, 0.833, 5.347], [5.211, 9.842, 9.253], [6.764, 7.64, 7.546], [3.485, 2.025, 3.09], [8.221, 9.6, 6.234], [6.781, 5.783, 5.32], [3.442, 8.312, 9.883], [0.57, 1.59, 7.099], [3.419, 2.985, 9.753], [6.984, 2.797, 2.652], [6.657, 1.531, 7.966], [4.52, 4.022, 1.767], [0.389, 3.75, 1.257], [3.054, 0.701, 0.921], [6.888, 0.152, 2.964], [9.013, 7.63, 1.694], [1.196, 0.795, 2.977], [4.284, 3.991, 4.465], [8.091, 5.587, 0.482], [3.298, 4.864, 6.736], [9.441, 7.873, 7.577], [3.524, 9.574, 3.069], [0.803, 8.038, 3.475], [7.175, 6.13, 2.914], [8.046, 5.078, 8.151], [7.505, 8.312, 4.374], [7.764, 2.966, 5.962], [3.687, 5.688, 0.029], [2.187, 4.356, 3.048], [5.295, 3.157, 6.589], [0.56, 4.905, 7.163], [1.862, 9.888, 5.83], [0.945, 1.804, 9.929], [9.086, 0.395, 4.232], [1.777, 6.908, 5.769], [2.924, 2.195, 6.086], [7.876, 9.623, 8.894], [10.046, 5.638, 3.016], [6.439, 7.742, 0.994], [5.053, 7.475, 4.008]], "Si": [[9.899, 1.466, 3.244], [1.911, 5.837, 7.001], [9.8, 2.482, 0.52], [6.645, 0.467, 9.17], [0.337, 7.098, 2.248], [3.804, 9.276, 8.534], [2.554, 6.849, 9.962], [4.417, 4.23, 0.14], [2.553, 1.583, 9.758], [2.733, 0.718, 2.559], [6.551, 6.984, 4.23], [2.03, 1.007, 6.847], [7.995, 8.649, 7.561], [7.396, 1.407, 1.978], [3.625, 3.625, 3.027], [3.828, 3.512, 5.956], [7.55, 4.356, 9.604], [7.637, 6.823, 1.478], [0.592, 4.171, 2.823], [7.515, 9.991, 4.604], [6.505, 2.047, 6.429]], "Y": [[6.008, 5.677, 7.438], [7.855, 4.148, 4.013], [3.329, 8.322, 5.04], [9.436, 3.192, 7.409], [9.953, 6.345, 9.047], [0.08, 8.634, 5.429], [5.075, 9.247, 1.45]]}}, "structure_relaxed_by_dft": {"cubic_cell_side_angstrom": 10.163, "positions_angstrom": {"N": [[1.249, 6.92, 0.877], [2.815, 0.568, 8.37], [9.11, 1.395, 1.674], [1.908, 6.621, 8.489], [8.646, 3.047, 9.572], [5.866, 4.344, 9.471], [9.958, 3.053, 3.79]], "O": [[4.015, 8.548, 7.131], [6.593, 0.994, 0.56], [6.357, 0.839, 5.313], [5.226, 9.861, 9.216], [6.754, 7.683, 7.58], [3.492, 1.992, 3.129], [8.209, 9.599, 6.221], [6.883, 5.794, 5.358], [3.482, 8.316, 9.872], [0.525, 1.523, 7.106], [3.398, 3.004, 9.758], [7.02, 2.785, 2.655], [6.65, 1.541, 7.925], [4.553, 3.974, 1.775], [0.329, 3.762, 1.226], [3.048, 0.723, 0.921], [6.892, 0.145, 2.931], [9.0, 7.604, 1.681], [1.202, 0.77, 2.963], [4.206, 4.016, 4.468], [8.074, 5.538, 0.516], [3.326, 4.892, 6.77], [9.438, 7.904, 7.598], [3.547, 9.539, 3.022], [0.747, 8.046, 3.522], [7.162, 6.116, 2.936], [8.028, 5.087, 8.171], [7.457, 8.325, 4.349], [7.761, 2.964, 5.943], [3.686, 5.691, 0.078], [2.188, 4.323, 2.94], [5.283, 3.149, 6.554], [0.578, 4.9, 7.173], [1.92, 9.913, 5.822], [0.948, 1.831, 9.904], [9.076, 0.411, 4.228], [1.791, 6.915, 5.807], [2.849, 2.265, 6.135], [7.88, 9.66, 8.885], [10.05, 5.623, 3.012], [6.42, 7.701, 1.003], [5.034, 7.357, 4.143]], "Si": [[9.905, 1.446, 3.219], [1.921, 5.84, 7.03], [9.791, 2.476, 0.491], [6.653, 0.501, 9.148], [0.327, 7.117, 2.266], [3.806, 9.29, 8.519], [2.567, 6.86, 9.995], [4.414, 4.232, 0.154], [2.55, 1.599, 9.759], [2.744, 0.694, 2.555], [6.562, 6.957, 4.263], [2.01, 1.018, 6.857], [7.999, 8.672, 7.566], [7.416, 1.395, 1.964], [3.619, 3.594, 3.019], [3.811, 3.536, 5.97], [7.536, 4.345, 9.599], [7.62, 6.785, 1.491], [0.592, 4.161, 2.78], [7.513, 9.991, 4.586], [6.497, 2.055, 6.391]], "Y": [[6.041, 5.721, 7.448], [7.917, 4.147, 3.99], [3.333, 8.309, 5.04], [9.448, 3.185, 7.386], [9.965, 6.353, 9.091], [0.104, 8.671, 5.496], [5.089, 9.252, 1.373]]}}, "run_times": ["a learned potential's quench at 7 K/ps in LAMMPS, 4 melts to a run, 4 runs (398 atoms): 3,174 to 5,053 s each on 4 vCPUs (AMD EPYC).", "a learned potential's quench of 6 small cells in LAMMPS (77 atoms): 243 s on 4 vCPUs (AMD EPYC).", "r²SCAN relaxation, 6 runs (77 to 82 atoms): 48 to 93 s each on 16 vCPUs (Intel Xeon).", "r²SCAN single point, 6 runs (77 to 82 atoms): 7 to 13 s each on 16 vCPUs (Intel Xeon).", "HSE06 single point, 6 runs (77 to 82 atoms): 16 to 33 s each on 16 vCPUs (Intel Xeon)."]}